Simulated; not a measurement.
{"property": "segregation of a dopant, solute or vacancy to a planar fault", "host": "GaN", "host_structure": "wurtzite", "fault": "inversion domain boundary of the type IDB* on (1 0 -1 0)", "guest": "Ti on a site of Ga, at a charge of +1", "series": ["Guests on sites of Ga at the inversion domain boundary of the type IDB* on (1 0 -1 0) in wurtzite GaN"], "definition": "A segregation energy is that of the cell with the guest at a site, less that with it at the reference, 7.4 Å from the fault's middle. A negative one means that the fault binds the guest. The two elements change places across the boundary, and one side is shifted by c/2, so that as built no like atoms bond. The cell has a uniform background of opposite charge, and no free carriers. The record is for this charge alone, which needn't be the stable one.", "method": "r²SCAN, with plane waves and PAW, in a fixed periodic cell of 288 sites, in which the faults lie 17 Å apart and the guest 9.6 Å from its images. The learned potential PET-MAD, which knows no charge, relaxed 24 starts, with the guest or its neighbours pushed off each site. r²SCAN relaxed every atom, from each ideal site, shaken and without symmetry. The plane waves faded out smoothly about a cutoff of 510 eV, with Gaussian smearing of 0.01 eV, and energies are taken to zero width. The k-mesh was 2×2×1, shifted off Γ. The DFT code's search for lower electronic states ran on each final structure, and included magnetic ones. HSE06 and PBEsol repeated the main sites as single points on r²SCAN's structures, at 480 and 480 eV. The structures were scaled by 1.000 for PBEsol, which brings the pure host to that functional's own volume. There is no spin–orbit coupling, and no vibration or temperature. Neighbours are listed out to 2.37 Å, or to 1.22 times the nearest one's distance if that is more.", "known_errors": "No segregation energy has been checked against a measurement. Wider or longer cells moved ten guests' energies by 0.003 eV (3%) on average, and at most by 0.019. A search with about three times the starts, and harder shakes, changed one of 32 cases drawn at random by over 0.01 eV: an interstitial H, by 0.08. None of those guests had a lone pair.", "segregation_energy_on_the_site_nearest_the_fault's_middle_eV": {"r2SCAN": -0.091, "HSE06": -0.088, "PBEsol": -0.101}, "agreement": "The methods agree on the sign. They span 0.013, or 14% of their mean size.", "lowest_site_near_the_fault": {"height_ang": -1.85, "segregation_energy_eV": {"r2SCAN": -0.136, "HSE06": -0.139, "PBEsol": -0.138}}, "sites": [{"height_ang": -0.98, "segregation_energy_eV": {"r2SCAN": -0.091, "HSE06": -0.088, "PBEsol": -0.101}, "r2SCAN": {"without_the_guest": {"neighbours_ang": "2 N at 1.928, 1 N at 1.948, 1 N at 1.982", "bader_charge_e": 1.67}, "neighbours_ang": "1 N at 1.916, 2 N at 1.927, 1 N at 1.938", "move_off_the_site_ang": 0.03, "bader_charge_e": 2.05, "gap_on_a_mesh_that_misses_the_band_edges_eV": 2.55}}, {"height_ang": -1.85, "segregation_energy_eV": {"r2SCAN": -0.136, "HSE06": -0.139, "PBEsol": -0.138}, "r2SCAN": {"without_the_guest": {"neighbours_ang": "2 N at 1.925, 1 N at 1.945, 1 N at 1.955", "bader_charge_e": 1.68}, "neighbours_ang": "2 N at 1.909, 2 N at 1.935", "move_off_the_site_ang": 0.02, "bader_charge_e": 2.06, "gap_on_a_mesh_that_misses_the_band_edges_eV": 2.7}}, {"height_ang": -3.71, "segregation_energy_eV": {"r2SCAN": 0.024}, "r2SCAN": {"without_the_guest": {"neighbours_ang": "2 N at 1.944, 2 N at 1.952", "bader_charge_e": 1.67}, "neighbours_ang": "3 N at 1.927, 1 N at 1.934", "move_off_the_site_ang": 0.02, "bader_charge_e": 2.05, "gap_on_a_mesh_that_misses_the_band_edges_eV": 2.59}}, {"height_ang": -4.61, "segregation_energy_eV": {"r2SCAN": -0.012}, "r2SCAN": {"without_the_guest": {"neighbours_ang": "3 N at 1.945, 1 N at 1.955", "bader_charge_e": 1.67}, "neighbours_ang": "3 N at 1.926, 1 N at 1.935", "move_off_the_site_ang": 0.02, "bader_charge_e": 2.05, "gap_on_a_mesh_that_misses_the_band_edges_eV": 2.64}}, {"height_ang": -6.46, "segregation_energy_eV": {"r2SCAN": 0.007}, "r2SCAN": {"without_the_guest": {"neighbours_ang": "3 N at 1.946, 1 N at 1.953", "bader_charge_e": 1.67}, "neighbours_ang": "3 N at 1.928, 1 N at 1.932", "move_off_the_site_ang": 0.02, "bader_charge_e": 2.05, "gap_on_a_mesh_that_misses_the_band_edges_eV": 2.63}}, {"height_ang": -7.37, "role": "the reference", "stands_at_eV": 0.0, "r2SCAN": {"without_the_guest": {"neighbours_ang": "3 N at 1.945, 1 N at 1.954", "bader_charge_e": 1.67}, "neighbours_ang": "3 N at 1.927, 1 N at 1.933", "move_off_the_site_ang": 0.02, "bader_charge_e": 2.05, "gap_on_a_mesh_that_misses_the_band_edges_eV": 2.64}}], "clean_fault_r2SCAN": {"energy_mJ_per_m2": 323, "expansion_along_the_normal_ang": 0.044, "volume_for_each_site_ang3": 11.41}, "perfect_crystal_r2SCAN": {"space_group": "P6_3mc (186)", "unstrained_cell_to_which_the_indices_refer": {"a_ang": 3.184, "b_ang": 3.184, "c_ang": 5.184, "alpha": 90.0, "beta": 90.0, "gamma": 120.0}, "bulk_modulus_at_fixed_shape_and_sites_GPa": 197, "unstrained_gap_eV": 2.37}, "structures_r2SCAN": {"about": "The atoms are those nearest the guest, in Å from it, with z along the fault's normal.", "cell_ang": [[9.551, 0.0, 0.0], [0.0, 10.369, 0.0], [0.0, 0.0, 33.174]], "at_a_height_of_-0.98_ang": ["Ti 0.000 0.000 0.000", "N 0.000 0.106 1.913", "N -1.588 0.608 -0.907", "N 1.588 0.608 -0.907", "N 0.000 -1.938 -0.041", "Ga 0.000 -1.919 1.942", "N 0.000 3.174 -0.008", "Ga -1.600 2.589 -0.906", "Ga 1.600 2.589 -0.906", "Ga 3.209 -0.007 -0.020", "Ga -3.209 -0.007 -0.020", "Ga -1.596 -0.037 -2.792", "Ga -1.618 -2.621 -0.926", "Ga 1.596 -0.037 -2.792", "Ga 1.619 -2.621 -0.927", "Ga -1.621 0.712 2.833", "Ga 1.621 0.712 2.833"], "at_the_reference": ["Ti 0.000 0.000 0.000", "N 0.000 0.612 -1.826", "N 1.583 0.612 0.914", "N -1.583 0.612 0.914", "N 0.000 -1.933 -0.001", "Ga 1.601 2.601 0.926", "Ga -1.601 2.601 0.926", "Ga 0.000 2.602 -1.854", "N 0.000 3.203 -0.001", "Ga 3.208 -0.028 -0.013", "Ga -3.208 -0.028 -0.013", "Ga 1.613 -2.620 0.933", "Ga -1.613 -2.620 0.933", "Ga 1.616 -0.028 -2.783", "Ga 0.000 -2.619 -1.870", "Ga -1.616 -0.028 -2.783", "Ga 1.596 -0.026 2.797", "Ga -1.596 -0.026 2.797"]}, "run_times": ["r²SCAN relaxation of the perfect crystal, in the DFT code (4 atoms): 12 s on 8 vCPUs (AMD EPYC).", "a search of a boundary's structures on the learned potential PET-MAD (48 atoms): 48 s on 16 vCPUs (AMD EPYC).", "r²SCAN relaxation of a fault, with single points of it and of the perfect crystal, in the DFT code (48 atoms): 442 s on 16 vCPUs (AMD EPYC).", "a search of a guest's sites and forms on the learned potential PET-MAD (288 atoms): 133 s on 16 vCPUs (AMD EPYC).", "r²SCAN runs of the wide cell without a guest, in the DFT code, 2 runs (288 atoms): 26 to 311 s each on 16 vCPUs (AMD EPYC).", "r²SCAN relaxation and single point of a guest at one site, in the DFT code, 6 runs (288 atoms): 855 to 2,117 s each on 16 vCPUs (AMD EPYC, Intel Xeon).", "HSE06 single points on r²SCAN's structures, in the DFT code (288 atoms): 5,809 s on 32 vCPUs (AMD EPYC 9755).", "PBEsol search for the perfect crystal's volume, in the DFT code (4 atoms): 4 s on 8 vCPUs (AMD EPYC).", "PBEsol single points on r²SCAN's structures, in the DFT code, 3 runs (288 atoms): 432 to 547 s each on 16 vCPUs (Intel Xeon 6975P-C, Intel Xeon Platinum 8488C)."]}